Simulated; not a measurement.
{"material": "R-3m SrCN₂(01-12) on Pm-3m ScF₃(110)", "family": "junctions of semiconductors and insulators", "design": {"substrate": "ScF3", "film": "SrCN2", "fit": 1}, "method": "One abrupt interface between two stoichiometric slabs in vacuum, at 0 K, with the film strained to the substrate. Indices are on the axes of each space group's standard setting. Each crystal was relaxed beforehand in r²SCAN+rVV10 in VASP. The learned potential PET-MAD ranked its faces and endings, and with D3 chose the arrangement, and but for magnetic metals and some other magnets set the film's thinning and inner displacements and each slab's far face, which DFT holds as they are. r²SCAN+rVV10 in our DFT code (PAW, 480 eV, dipole correction) relaxed up to 6 Å on each side of the interface, and the same atoms of each slab alone, for up to three pairs of endings. The values are those of the pair with the highest work of separation less the cost of its two cuts, which is the potential's less what the bare slabs gain in DFT. Band edges are those of the unstrained bulk crystals in HSE06, plus any spin–orbit shift from r²SCAN in VASP, lined up by the atoms' potentials in each slab's middle, and followed to the interface along any field there.", "check_against_measurements": {"summary": "The valence offsets were compared with published measurements on 103 pairs, whatever face was measured, and the conduction offsets on 40, many of them derived from measured gaps. They were 0.91 and 0.93 eV off (root mean square). Half of the valence offsets were within 0.38 eV, but 19 missed by over 1 eV, and the worst by 3.9 eV. Sorted afterwards, those with a face that is said to be made neutral by a partly filled plane, or with a warning of a field, did no better than predicting no change, and those with a gap of over 6 eV were about 1.2 eV off. The work and the dipole are unchecked. About a fifth of the library was added after this comparison: most of its magnets, ordered alloys and semimetals, every crystal of over 24 atoms, and those with Pr, Nd or a noble gas.", "properties": {"valence offset": {"bar": "missed, with a mean error in a change of 0.92 eV, against a bar of 0.35 and 1.76 for predicting no change", "least_change_taken_as_resolved": "0.95 eV"}, "conduction offset": {"bar": "missed, with a mean error in a change of 0.70 eV, against a bar of 0.35 and 1.42 for predicting no change", "least_change_taken_as_resolved": "0.95 eV"}}}, "known_limit": "Our DFT code often warns that a k-mesh, which is shifted off Γ, lacks the crystal's symmetry. For 107 bulk crystals with that warning, the HSE06 gaps were within 0.1 eV of VASP's. Its effect on the slabs is untested.", "warnings": ["Nothing tests how far the two crystals would react in time, or whether this interface could be grown. Other faces, endings or oxygen contents can give very different values."], "caution": "Some of these results are doubtful; see the notes after them.", "substrate": {"formula": "ScF3", "space_group": "Pm-3m", "lattice_lengths_A": [4.032, 4.032, 4.032], "face": "(110)", "cells_in_the_ending": 1, "outer_planes_before_relaxing": "F, ScF at 1.4 Å, F₂ at 2.9 Å (the cut goes through a plane of F₂, and leaves it partly filled, with F)", "on_the_relaxed_bare_face": "each element's outermost atom lies at a depth of 0.0 Å for F and 1.7 Å for Sc", "hse06_gap_eV": 8.79, "r2scan_rvv10_gap_without_spin_orbit_coupling_eV": 6.98, "spin_orbit_coupling_included": false, "bare_ionisation_energy_eV": 12.64, "bare_electron_affinity_eV": 3.85}, "film": {"formula": "SrCN2", "space_group": "R-3m", "lattice_lengths_A": [3.952, 3.952, 15.122], "face": "(01-12)", "cells_in_the_ending": 1, "outer_planes_before_relaxing": "N, SrC at 0.5 Å, N at 1.0 Å", "on_the_relaxed_bare_face": "each element's outermost atom lies at a depth of 0.0 Å for N, 0.2 Å for C and 0.2 Å for Sr", "note": "The lattice lengths are the unstrained crystal's, and the bare levels the strained film's.", "hse06_gap_eV": 4.41, "r2scan_rvv10_gap_without_spin_orbit_coupling_eV": 3.46, "spin_orbit_coupling_included": true, "bare_ionisation_energy_eV": 5.02, "bare_electron_affinity_eV": 0.61}, "fit": "1 cell of SrCN₂(01-12) on 1 of ScF₃(110), with [2-1-10] along [001], in 23.0 Å² and 52 atoms; the film is strained by +3.0% and +2.0% in the plane and −0.1% along its normal", "values": {"valence_offset_eV": 4.14, "conduction_offset_eV": -0.25, "work_of_separation_J_per_m2": 1.18, "shortest_distance_across_A": 2.17, "interface_dipole_eV": -3.48, "alignment": "straddling (type I), with the lower conduction edge in SrCN₂ and the higher valence edge in SrCN₂"}, "standard_errors": {}, "definitions": {"valence_offset_eV": "The film's valence edge less the substrate's.", "conduction_offset_eV": "The film's conduction edge less the substrate's.", "work_of_separation_J_per_m2": "The energy to part the interface into two relaxed slabs, with the film still strained.", "shortest_distance_across_A": "The shortest distance between an atom of the substrate and one of the film.", "interface_dipole_eV": "How far joining raises the film's levels against the substrate's, from where a common vacuum level puts them."}, "search": ["the learned potential PET-MAD, with D3's dispersion, relaxed 32 placings, and has a work of separation of 1.22 J/m² for this one", "ScF₃ ends, before relaxing and in one cell of its face, in F, ScF at 1.4 Å, F₂ at 2.9 Å (the cut goes through a plane of F₂, and leaves it partly filled, with F)", "SrCN₂ ends, before relaxing and in one cell of its face, in N, SrC at 0.5 Å, N at 1.0 Å"], "other_endings": [], "bonding": "shortest distance across 2.17 Å (N–Sc, the film's atom first); contacts within 1.17 times their covalent radii and 0.7 Å of both atoms' shortest: N–Sc 4.4 per nm² at 2.17 Å, Sr–F 13.1 per nm² at 2.64–2.76 Å", "structure": {"cell_A": [[4.032, 0.0, 0.0], [0.0, 5.701, 0.0], [0.0, 0.0, 50.4]], "symbols": "F Sc F F F Sc F F F Sc F F F Sc F F F Sc F F F Sc F F F Sc F F N Sr C N N Sr C N N Sr C N N Sr C N N Sr C N N Sr C N", "substrate_atoms": 28, "positions_from_the_learned_potential_A": [[4.03, 0.72, 6.71], [0.01, 0.01, 8.4], [2.02, 5.47, 8.43], [4.03, 4.08, 9.63], [0.0, 1.38, 9.8], [0.0, 2.85, 11.19], [2.02, 2.85, 11.21], [0.0, 1.43, 12.6], [0.0, 4.28, 12.6], [0.0, 0.0, 14.03], [2.02, 0.0, 14.03], [0.0, 4.28, 15.46], [0.0, 1.43, 15.46], [0.0, 2.85, 16.88], [2.02, 2.85, 16.88], [0.0, 1.43, 18.31], [0.0, 4.28, 18.31], [0.0, 0.0, 19.73], [2.02, 0.0, 19.73], [0.0, 4.28, 21.16], [0.0, 1.43, 21.16], [0.0, 2.84, 22.57], [2.02, 2.9, 22.62], [4.03, 1.21, 23.77], [0.0, 4.1, 24.19], [0.0, 0.02, 25.39], [2.02, 0.09, 25.53], [0.01, 1.77, 26.34], [2.01, 4.9, 43.69], [4.03, 3.32, 43.45], [2.01, 0.41, 43.51], [2.02, 1.63, 43.27], [0.0, 3.2, 40.88], [2.02, 1.5, 40.59], [0.0, 4.36, 40.49], [0.0, 5.53, 40.1], [2.02, 1.71, 38.0], [0.0, 5.67, 37.46], [2.02, 2.82, 37.46], [2.02, 3.92, 36.92], [0.01, 0.26, 34.88], [2.02, 4.21, 34.34], [0.01, 1.36, 34.34], [0.0, 2.47, 33.8], [2.02, 4.41, 31.71], [0.01, 2.65, 31.23], [2.02, 5.52, 31.16], [2.02, 0.93, 30.62], [0.0, 3.03, 28.76], [2.02, 1.35, 27.96], [0.0, 4.07, 28.12], [4.03, 5.13, 27.49]], "relaxed_positions_A": [[4.03, 0.72, 6.71], [0.01, 0.01, 8.4], [2.02, 5.47, 8.43], [4.03, 4.08, 9.63], [0.0, 1.38, 9.8], [0.0, 2.85, 11.19], [2.02, 2.85, 11.21], [0.0, 1.43, 12.6], [0.0, 4.28, 12.6], [0.0, 0.0, 14.03], [2.02, 0.0, 14.03], [0.0, 4.28, 15.46], [0.0, 1.43, 15.46], [0.0, 2.85, 16.88], [2.02, 2.85, 16.88], [0.0, 1.43, 18.31], [0.0, 4.28, 18.31], [0.0, 0.0, 19.73], [2.02, 0.0, 19.73], [0.0, 4.28, 21.16], [0.0, 1.43, 21.16], [0.0, 2.83, 22.59], [2.02, 2.9, 22.61], [4.03, 1.19, 23.74], [0.0, 4.09, 24.19], [0.0, 0.02, 25.39], [2.02, 0.09, 25.51], [0.0, 1.8, 26.29], [2.01, 4.95, 43.62], [4.03, 3.36, 43.37], [2.01, 0.46, 43.43], [2.02, 1.67, 43.2], [0.0, 3.24, 40.81], [2.02, 1.54, 40.52], [-0.0, 4.41, 40.42], [0.0, 5.57, 40.03], [2.02, 1.76, 37.93], [0.0, 5.71, 37.38], [2.02, 2.86, 37.39], [2.02, 3.97, 36.84], [0.01, 0.3, 34.81], [2.02, 4.26, 34.27], [0.0, 1.41, 34.27], [0.0, 2.51, 33.73], [2.02, 4.45, 31.63], [0.0, 2.69, 31.18], [2.02, 5.56, 31.1], [2.02, 0.98, 30.57], [0.0, 3.04, 28.71], [2.02, 1.39, 27.94], [0.0, 4.1, 28.1], [4.03, 5.17, 27.49]], "largest_force_eV_per_A": 0.055}, "notes_on_the_results": {"warnings": ["ScF₃'s bare levels, and so the dipole, are those of its partly filled plane, and may be far from a real surface's. So may the line-up, where the crystals hardly bond.", "In the slab of SrCN₂, the elements' potentials have shifted from the bulk's by amounts that differ by 0.49 eV, and their mean places its edges."]}, "run_times": ["structure search with the learned potential PET-MAD and D3 (52 atoms): 120 s on 16 vCPUs (Intel Xeon).", "r²SCAN+rVV10 potentials and edges of a bulk crystal in our DFT code, 2 runs (4 atoms): 6 to 8 s each on 16 vCPUs (AMD EPYC).", "HSE06 band edges of a bulk crystal in our DFT code, 2 runs (4 atoms): 5 to 6 s each on 16 vCPUs (AMD EPYC).", "r²SCAN+rVV10 relaxation of a slab in our DFT code, 3 runs (24 to 52 atoms): 33 to 268 s each on 16 vCPUs (Intel Xeon).", "r²SCAN+rVV10 single point of a slab in our DFT code, 3 runs (24 to 52 atoms): 13 to 54 s each on 16 vCPUs (Intel Xeon)."]}